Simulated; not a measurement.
{"series": "Local modes of Al_Si–C_i in 4H-SiC, by charge", "what_changes": "the charge", "about": "These values are gathered from the members' own records, and the series may have further members that aren't given here. A pair of members is compared in the methods that have both. The methods disagree on it if two put it in opposite orders, each by more than any stated margin, and it's otherwise too close to tell if one is within that margin. Signs are counted likewise. A percentage is null where the mean size is within the margin. Agreement between methods doesn't show that they're right.", "quantities": [{"quantity": "the harmonic wavenumber of the highest local vibrational mode of the defect's light atoms and their neighbours, in cm⁻¹", "methods_and_checks": ["Plane-wave PAW DFT in VASP, by finite displacements, in cells of 64 to 224 sites. Each method relaxes the defect itself, on one fixed lattice. A mode counts as local only outside the host's phonon bands, so a defect with none may still vibrate faster than one whose mode lies in a gap between them. Another method's value is for the mode that is highest in r²SCAN, though it may not be that method's own highest. It's r²SCAN's value times their ratio, which may be from a smaller cell or fewer k-points. A small v is a vacancy. For modes of heavier atoms, r²SCAN passed a check against 45 measured lines in semiconductors, with none in an oxide. It found no mode for one. Its harmonic values of the rest were 2.0% off on average and 9% at worst, and its changes between defects in one host were 8% off, with the right sign in 269 of the 270 that were over 3%. HSE06 was about 2% off, and PBEsol and RPBE 3 to 4% too low."], "members": [{"member": "-1", "note": "In r²SCAN it lies 64% above the host's phonon bands. The light atom with the largest share is C (49%), which is nearest to C at 1.35 Å and Si at 1.78 Å.", "r²SCAN": 1573.0, "HSE06": 1606.0, "PBEsol": 1527.0, "RPBE": 1527.0}, {"member": "0", "note": "In r²SCAN it lies 88% above the host's phonon bands. The light atom with the largest share is C (50%), which is nearest to C at 1.29 Å and Si at 1.79 Å.", "r²SCAN": 1802.0, "HSE06": 1847.0, "PBEsol": 1739.0, "RPBE": 1744.0}, {"member": "+1", "note": "In r²SCAN it lies 91% above the host's phonon bands. The light atom with the largest share is C (50%), which is nearest to C at 1.25 Å and Si at 1.81 Å.", "r²SCAN": 1830.0, "HSE06": 1899.0, "PBEsol": 1789.0, "RPBE": 1785.0}, {"member": "+3", "note": "In r²SCAN it lies 77% above the host's phonon bands. The light atom with the largest share is C (65%), which is nearest to C at 1.32 Å and C at 1.35 Å.", "r²SCAN": 1688.0, "HSE06": 1740.0, "PBEsol": 1659.0, "RPBE": 1640.0}], "agreement": {"margin": 10.0, "all methods": {"on_each_member's_sign": {"agree": 4, "disagree": 0}, "on_each_pair's_order": {"agree": 6, "disagree": 0}}, "HSE06 against r²SCAN": {"on_each_member's_sign": {"agree": 4, "disagree": 0}, "on_each_pair's_order": {"agree": 6, "disagree": 0}, "mean_difference": 49.8, "mean_absolute_difference_as_percent_of_the_mean_size": 2.9, "mean_absolute_difference_in_changes_between_members_as_percent_of_their_mean_size": 13.0}, "PBEsol against r²SCAN": {"on_each_member's_sign": {"agree": 4, "disagree": 0}, "on_each_pair's_order": {"agree": 6, "disagree": 0}, "mean_difference": -44.8, "mean_absolute_difference_as_percent_of_the_mean_size": 2.6, "mean_absolute_difference_in_changes_between_members_as_percent_of_their_mean_size": 12.1}, "RPBE against r²SCAN": {"on_each_member's_sign": {"agree": 4, "disagree": 0}, "on_each_pair's_order": {"agree": 6, "disagree": 0}, "mean_difference": -49.2, "mean_absolute_difference_as_percent_of_the_mean_size": 2.9, "mean_absolute_difference_in_changes_between_members_as_percent_of_their_mean_size": 4.6}}}]}